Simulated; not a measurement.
{"property": "local vibrational modes of a defect", "host": "hexagonal La₂O₃", "formula": "La2O3", "defect": "Al on a site of La paired with an interstitial H", "symbol": "Al_La–H_i", "charge": "-1", "space_group_of_the_host": "P-3m1", "series": ["Local modes of an interstitial H paired with another defect, in hexagonal La₂O₃", "Local modes of Al_La–H_i in hexagonal La₂O₃, by charge", "Local modes of Al_La–H_i(-1) across hosts"], "method": "Every value is calculated by DFT, and not measured, in the plane-wave PAW program VASP 6.6.1, and is in the meta-GGA r²SCAN unless it's under another method's name. The cell has 120 sites, on the lattice of r²SCAN in our DFT code, with one mean-value k-point, a cutoff of 500 eV and the PAW files Al, H_GW, La_GW and O_GW_new. Its charge has a uniform background, and its forces no correction for that. Each run began with a rough one in PBEsol, from neutral atoms, whose mismatch in charge can set off a BRMIX warning there. The form and spin that it starts from were the lowest at this charge in HSE06, in a search of many sites, shapes and spins in our DFT code, on an earlier build, in which this charge is stable for some Fermi levels. That leaves out states whose carrier spreads into the host's bands. Such a search misses a lower form in about 4% of cases. r²SCAN relaxed that start, and moved each light atom (H#2 and Al#1) by ±0.02 Å along three axes. The other force constants began as the perfect supercell's in r²SCAN, with guessed springs for new bonds. Those that a local mode needs were then calculated, by further moves along it, until at least 95% of it lay along calculated moves. That analysis is by our own code. To compare methods, r²SCAN, the screened hybrid HSE06 and the GGAs PBEsol and RPBE were each set to relax the defect in a cell of 70 sites with one k-point, and to move it there along the highest of those modes, up to three (only the highest of a degenerate set), allowing for a small change in their shape. All keep that one lattice. Each method's own would change its values. There is no dispersion term, spin–orbit coupling, temperature or zero-point expansion of the lattice.", "lab_check": "For modes of H, r²SCAN passed a check against 43 measured lines, mostly stretches, in Si, Ge, III–V and II–VI compounds and oxides. Taking the anharmonic fundamental where one is given, it was 3.3% off on average and 12% at worst, and its changes between defects in one host were 15% off, with the right sign in all 61 that were over 3%. Ten of those stretches have only a harmonic value, which was 5% too high on average. With the same anharmonic shifts, HSE06 was about 4% off (mostly too high), PBEsol 6% (mostly too low) and RPBE 3%. For modes of heavier atoms, r²SCAN passed a check against 45 measured lines in semiconductors, with none in an oxide. It found no mode for one. Its harmonic values of the rest were 2.0% off on average and 9% at worst, and its changes between defects in one host were 8% off, with the right sign in 269 of the 270 that were over 3%. HSE06 was about 2% off, and PBEsol and RPBE 3 to 4% too low. Over both H and heavier atoms, 45 isotope shifts were 4.6% off. Most of the measured lines were read in abstracts, reviews and tables, and no mode in a gap of the host's bands was among them.", "known_error": "Most defects' modes in such crystals differ by under 3% between this cell and a smaller one. But among those for which the smaller was given up, as here, they differed by up to 15%, and no cell larger than this one was tried. Harder PAW files at 950 eV changed 115 defects' modes by 0.5% on average and 7% at most. Moving every atom changed three defects' by at most 0.2%. A mode near a band's edge can count as local in one cell and not in another, and one can be missed if it's weakly localised, above all in a gap, or if it lies mostly on a displaced neighbour. Under 1,000 cm⁻¹ HSE06's values, which come from its forces, are now and then rough. ", "definitions": "A local mode here lies outside the perfect crystal's phonon bands (over 1% above their top, or in a gap and 2.5% clear of them), and has at least 30% of its kinetic energy on the light atoms and their neighbours. The defect's other atoms may have modes of their own, which are given apart, and only where they were calculated and lie over 2% above the bands. The point group is that of the atoms within about 3 Å of the defect, to 0.05 Å. Modes that it makes degenerate are given as one, at their mean, since the cell's shape and its k-points can split them, and can lower the point group too. Wavenumbers are harmonic unless they're called anharmonic, and are for each element's commonest isotope. Whether a mode shows in infrared absorption or Raman scattering isn't calculated. A light atom's force constants and own wavenumbers are with every other atom held, along its three principal axes, and aren't lines of a spectrum. Its quartiles are those of the wavenumbers among which its kinetic energy along that axis is shared once all atoms move. Inside the host's bands these are rough, since they rest mostly on the perfect crystal's force constants, and are no sharp lines. A small v is a vacancy.", "notes": ["In its shape's description a list of an atom's neighbours stops at twelve, so more can lie within its range of lengths.", "A smaller cell, of 70 sites, was tried first and given up. A light atom's bond came out 2.2% off the search's."], "structure_in_r²SCAN": {"shape": "One Al lies 0.87 Å from a 7-fold site of La, with 4 O at 1.78 to 1.82 Å. One H lies between the sites, with 6 La at 2.50 to 2.87 Å and 6 O at 2.52 to 2.77 Å. Those two atoms are 4.34 Å apart.", "point_group": "Cs", "atoms_Å": {"Al#1": "0.000 0.000 0.000", "H#2": "3.730 2.144 -0.546", "O#3": "1.530 0.877 0.269", "O#4": "0.007 -1.775 0.228", "O#5": "-1.533 0.896 0.230", "O#6": "0.054 0.034 -1.814", "La#7": "1.963 3.305 0.795", "La#8": "3.845 0.032 0.803", "O#9": "3.926 -0.122 -1.635", "O#10": "1.872 3.456 -1.654", "La#11": "2.104 1.205 -2.258", "O#12": "3.914 4.615 0.257", "O#13": "5.960 1.049 0.260", "O#14": "5.964 3.419 -1.584", "La#15": "5.847 3.354 0.820", "La#16": "3.943 4.495 -2.172", "La#17": "5.868 1.129 -2.166"}, "largest_force_left_eV/Å": 0.005}, "electrons_in_r²SCAN": {"net_spin_μB": 0, "least_gap_within_one_spin_at_the_k_point_eV": 3.79, "energies_of_other_net_spins_above_it_unrelaxed_with_70_sites_and_one_k_point_eV": {"2 μB": 4.1}}, "top_of_the_host's_phonon_bands_in_r²SCAN": "552 cm⁻¹, from the force constants of a perfect cell of 120 sites. Those lack the long-range field of the longest longitudinal optical waves, which may lie higher, or in a gap. Without that field a gap among the optical bands can also close, and a mode in it then isn't listed.", "local_modes": [{"r²SCAN_wavenumber_cm⁻¹": 1058, "degeneracy": 1, "lies": "92% above the host's phonon bands", "shares_of_its_kinetic_energy": {"H#2": 0.97}, "moves_for_a_longest_of_1": {"H#2": "-0.49 0.87 0.01"}, "changes_of_bonds_with_those_moves": {"H#2–La#7": -0.76, "H#2–La#8": 0.75, "H#2–O#9": 0.85, "H#2–O#10": -0.83, "H#2–O#12": -0.81, "H#2–O#13": 0.8, "H#2–La#16": -0.67, "H#2–La#17": 0.68}, "direction_of_H#2's_move": "90° from the c axis", "isotopes_in_r²SCAN": [{"change": "D in place of H at H#2", "wavenumber_cm⁻¹": 763, "shift_cm⁻¹": -294.8, "ratio_of_H's_to_D's": 1.386}], "by_method_with_70_sites_and_one_k_point_cm⁻¹": {"r²SCAN": 1065, "HSE06": 1073, "PBEsol": 1012, "RPBE": 1036}, "methods'_range_as_%_of_their_mean": 5.8}, {"r²SCAN_wavenumber_cm⁻¹": 918, "degeneracy": 1, "lies": "66% above the host's phonon bands", "shares_of_its_kinetic_energy": {"H#2": 0.93}, "moves_for_a_longest_of_1": {"H#2": "-0.80 -0.45 -0.38"}, "changes_of_bonds_with_those_moves": {"H#2–La#7": -0.15, "H#2–La#8": -0.14, "H#2–O#9": -0.53, "H#2–O#10": -0.55, "H#2–La#11": -0.94, "H#2–O#12": 0.63, "H#2–O#13": 0.64, "H#2–O#3": -0.79, "H#2–O#14": 0.73, "H#2–La#15": 0.99, "H#2–La#16": 0.21, "H#2–La#17": 0.22}, "direction_of_H#2's_move": "67° from the c axis", "isotopes_in_r²SCAN": [{"change": "D in place of H at H#2", "no_value": "It then mixes with other modes, or no longer counts as local."}], "by_method_with_70_sites_and_one_k_point_cm⁻¹": {"r²SCAN": 908, "HSE06": 920, "PBEsol": 876, "RPBE": 885}, "methods'_range_as_%_of_their_mean": 5.0}, {"r²SCAN_wavenumber_cm⁻¹": 803, "degeneracy": 1, "lies": "45% above the host's phonon bands", "shares_of_its_kinetic_energy": {"H#2": 0.83, "O#3": 0.06, "Al#1": 0.02}, "moves_for_a_longest_of_1": {"H#2": "-0.31 -0.19 0.93", "O#3": "0.06 0.03 0.01"}, "changes_of_bonds_with_those_moves": {"H#2–La#7": -0.63, "H#2–La#8": -0.64, "H#2–O#9": 0.29, "H#2–O#10": 0.3, "H#2–La#11": 0.36, "H#2–O#3": -0.69, "H#2–O#14": 0.72, "H#2–La#15": -0.14, "H#2–La#16": 0.7, "H#2–La#17": 0.69}, "direction_of_H#2's_move": "21° from the c axis", "isotopes_in_r²SCAN": [{"change": "D in place of H at H#2", "no_value": "It then mixes with other modes, or no longer counts as local."}, {"change": "¹⁸O in place of ¹⁶O at O#3", "wavenumber_cm⁻¹": 800, "shift_cm⁻¹": -2.4}], "by_method_with_70_sites_and_one_k_point_cm⁻¹": {"r²SCAN": 801, "HSE06": 825, "PBEsol": 771, "RPBE": 784}, "methods'_range_as_%_of_their_mean": 6.8}, {"r²SCAN_wavenumber_cm⁻¹": 690, "degeneracy": 1, "lies": "25% above the host's phonon bands", "motion": "It mainly stretches O#3–Al#1.", "shares_of_its_kinetic_energy": {"O#3": 0.4, "Al#1": 0.38, "H#2": 0.07, "O#5": 0.05, "O#4": 0.03}, "moves_for_a_longest_of_1": {"Al#1": "-0.42 -0.21 0.01", "H#2": "0.60 0.35 -0.72", "O#3": "0.52 0.30 0.13", "O#4": "0.03 0.15 -0.03", "O#5": "0.19 -0.08 -0.04", "O#6": "0.03 0.01 -0.11", "O#9": "0.00 0.07 0.02", "O#10": "0.07 -0.03 0.02", "O#12": "-0.01 -0.06 -0.03", "O#13": "-0.06 0.02 -0.03", "O#14": "-0.09 -0.05 0.02"}, "changes_of_bonds_with_those_moves": {"H#2–La#7": 0.65, "H#2–La#8": 0.66, "H#2–O#9": -0.11, "H#2–O#10": -0.13, "H#2–O#12": -0.23, "H#2–O#13": -0.22, "H#2–O#3": 0.35, "H#2–O#14": -1.02, "H#2–La#15": -0.25, "H#2–La#16": -0.73, "H#2–La#17": -0.72, "Al#1–O#3": 1.08, "Al#1–O#4": -0.36, "Al#1–O#5": -0.47, "Al#1–O#6": 0.14}, "direction_of_Al#1's_move": "88° from the c axis", "isotopes_in_r²SCAN": [{"change": "D in place of H at H#2", "no_value": "It then mixes with other modes, or no longer counts as local."}, {"change": "¹⁸O in place of ¹⁶O at O#3", "wavenumber_cm⁻¹": 678, "shift_cm⁻¹": -12.0}]}, {"r²SCAN_wavenumber_cm⁻¹": 688, "degeneracy": 1, "lies": "25% above the host's phonon bands", "shares_of_its_kinetic_energy": {"Al#1": 0.44, "O#4": 0.28, "O#5": 0.23}, "moves_for_a_longest_of_1": {"Al#1": "-0.43 0.86 0.00", "H#2": "-0.07 0.00 0.06", "O#3": "0.00 -0.09 -0.01", "O#4": "0.04 -0.98 0.18", "O#5": "0.74 -0.48 -0.16", "O#6": "0.03 -0.06 -0.01"}, "changes_of_bonds_with_those_moves": {"Al#1–O#3": -0.1, "Al#1–O#4": 1.85, "Al#1–O#5": -1.69}, "direction_of_Al#1's_move": "90° from the c axis"}, {"r²SCAN_wavenumber_cm⁻¹": 661, "degeneracy": 1, "lies": "20% above the host's phonon bands", "motion": "It's mostly a motion of other atoms, with under a tenth of its kinetic energy on H#2 and Al#1.", "shares_of_its_kinetic_energy": {"O#5": 0.29, "O#6": 0.28, "O#4": 0.26, "O#3": 0.12, "Al#1": 0.03}, "moves_for_a_longest_of_1": {"Al#1": "0.19 0.08 0.17", "H#2": "0.14 0.08 -0.17", "O#3": "0.56 0.32 0.14", "O#4": "-0.03 -0.93 0.18", "O#5": "-0.86 0.47 0.19", "O#6": "-0.03 -0.01 -0.98"}, "changes_of_bonds_with_those_moves": {"H#2–La#7": 0.15, "H#2–La#8": 0.15, "H#2–O#3": -0.37, "H#2–O#14": -0.23, "H#2–La#16": -0.17, "H#2–La#17": -0.17, "Al#1–O#3": 0.43, "Al#1–O#4": 1.0, "Al#1–O#5": 1.1, "Al#1–O#6": 1.14}}, {"r²SCAN_wavenumber_cm⁻¹": 606, "degeneracy": 1, "lies": "10% above the host's phonon bands", "motion": "It mainly stretches O#6–Al#1.", "shares_of_its_kinetic_energy": {"Al#1": 0.34, "O#6": 0.31, "O#5": 0.07, "O#4": 0.07, "O#3": 0.06}, "moves_for_a_longest_of_1": {"Al#1": "-0.02 -0.01 0.80", "H#2": "-0.13 -0.08 0.52", "O#3": "-0.35 -0.20 -0.16", "O#4": "0.00 0.42 -0.21", "O#5": "0.37 -0.21 -0.21", "O#6": "-0.05 -0.03 -1.00", "O#9": "-0.10 -0.06 -0.07", "O#10": "-0.10 -0.05 -0.07", "O#14": "0.09 0.05 -0.02"}, "changes_of_bonds_with_those_moves": {"H#2–La#7": -0.33, "H#2–La#8": -0.34, "H#2–O#9": 0.24, "H#2–O#10": 0.25, "H#2–La#11": 0.21, "H#2–O#14": 0.44, "H#2–La#15": -0.12, "H#2–La#16": 0.37, "H#2–La#17": 0.36, "Al#1–O#3": -0.52, "Al#1–O#4": -0.55, "Al#1–O#5": -0.57, "Al#1–O#6": 1.8}, "direction_of_Al#1's_move": "1° from the c axis", "isotopes_in_r²SCAN": [{"change": "¹⁸O in place of ¹⁶O at O#6", "wavenumber_cm⁻¹": 594, "shift_cm⁻¹": -12.1}]}], "light_atoms_in_r²SCAN": [{"atom": "H#2", "neighbours_Å": {"La#7": 2.503, "La#8": 2.509, "O#9": 2.523, "O#10": 2.53, "La#11": 2.542, "O#12": 2.605, "O#13": 2.612, "O#3": 2.666, "O#14": 2.774, "La#15": 2.795, "La#16": 2.867, "La#17": 2.868}, "principal_axes": [{"axis": "-0.49 0.87 0.01", "force_constant_eV/Å²": 4.03, "own_wavenumber_cm⁻¹": 1043, "quartiles_cm⁻¹": [1060, 1060, 1060]}, {"axis": "0.80 0.45 0.39", "force_constant_eV/Å²": 2.96, "own_wavenumber_cm⁻¹": 893, "quartiles_cm⁻¹": [920, 920, 920]}, {"axis": "-0.34 -0.20 0.92", "force_constant_eV/Å²": 2.15, "own_wavenumber_cm⁻¹": 762, "quartiles_cm⁻¹": [800, 800, 800]}], "harmonic_zero_point_energy_saved_by_D_meV": 48}, {"atom": "Al#1", "neighbours_Å": {"O#3": 1.784, "O#4": 1.79, "O#5": 1.791, "O#6": 1.815}, "principal_axes": [{"axis": "-0.90 -0.44 -0.03", "force_constant_eV/Å²": 26.7, "own_wavenumber_cm⁻¹": 519, "quartiles_cm⁻¹": [270, 470, 690]}, {"axis": "-0.44 0.90 0.00", "force_constant_eV/Å²": 26.3, "own_wavenumber_cm⁻¹": 515, "quartiles_cm⁻¹": [260, 420, 690]}, {"axis": "-0.02 -0.01 1.00", "force_constant_eV/Å²": 19.7, "own_wavenumber_cm⁻¹": 445, "quartiles_cm⁻¹": [300, 420, 610]}]}], "bonds_by_method_with_70_sites_and_one_k_point_Å": {"mean from H#2 to La#7, La#8 and La#11": {"r²SCAN": 2.533, "HSE06": 2.528, "PBEsol": 2.536, "RPBE": 2.53}, "mean from Al#1 to O#3, O#4, O#5 and O#6": {"r²SCAN": 1.793, "HSE06": 1.792, "PBEsol": 1.805, "RPBE": 1.806}}, "host_crystal": {"primitive_cell_Å": ["3.9352 0.0000 0.0000", "-1.9676 3.4080 0.0000", "0.0000 0.0000 6.1270"], "supercell_matrices": {"120 sites": [[2, 4, 0], [2, -2, 0], [-1, -2, -2]], "70 sites": [[2, -1, 0], [-1, -3, -1], [1, 3, -1]]}}, "run_times": ["r²SCAN relaxation, force constants and local modes, in VASP, in the small cell (71 atoms): 22,641 s on 16 vCPUs (AMD EPYC).", "r²SCAN relaxation, force constants and local modes, in VASP, in the main cell (121 atoms): 34,863 s on 32 vCPUs (AMD EPYC).", "r²SCAN relaxation and displacements, in VASP, in the small cell (71 atoms): 7,198 s on 16 vCPUs (AMD EPYC).", "HSE06 relaxation and displacements, in VASP, in the small cell (71 atoms): 5,233 s on 32 vCPUs (Intel Xeon).", "PBEsol relaxation and displacements, in VASP, in the small cell (71 atoms): 1,726 s on 16 vCPUs (Intel Xeon).", "RPBE relaxation and displacements, in VASP, in the small cell (71 atoms): 1,336 s on 16 vCPUs (AMD EPYC).", "r²SCAN single point at another spin, in VASP, in the small cell (71 atoms): 467 s on 16 vCPUs (AMD EPYC)."]}